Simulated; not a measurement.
{"reaction": "MoCl5 + HOSiH2OSiH2OH → Mo(OSiH2OSiH2OH)Cl4 + HCl", "site": "HOSiH2OSiH2OH stands for a pair of neighbouring silanols. The surface is silica.", "what": "Exchange. It breaks Mo–Cl and H–O, and makes Mo–O and H–Cl.", "about": "In area-selective deposition, unwanted growth often starts at a few sites or flaws of the surface that should stay bare. This is one first reaction at such a site, of a precursor, a fragment of one, an inhibitor, a co-reactant or a by-product. The second reactant is a small molecule that stands for one site of a surface, and its other groups only cap the bonds that would go on into the solid. It's free in the gas, so it lacks the solid's stiffness, crowding and neighbouring sites, and a cap that bends round and binds can set a value or a trend. Each molecule is taken as a monomer, though some dimerise, as many of Al's do. The entropies and rates are those of two free molecules, so they don't give a chance of sticking to a surface. The reaction was listed by rule, so the same pair may react faster in another way, and its molecules may never have been made. A complex may be held by a cap, and needn't be the lowest. Formulas show which atoms were joined at the start, and no multiple bonds.", "method": {"program": "PySCF 2.15.1, in Gaussian basis sets with density fitting. Elements beyond Kr have scalar-relativistic core potentials, and lighter ones no relativity.", "search": "The learned potential OrbMol-v2 searched each molecule's shapes, conformers and spins. It sought the path from random guesses with the bonds half made, and by drawing the free molecules together, and followed each saddle down on both sides. Isomers of one complex are taken to interconvert freely.", "structures": "The lowest few forms of each molecule and the lowest path's saddles were relaxed in ωB97X-D3(BJ), in def2-TZVP with def2-SVP on C and H. So were that path's intermediates, and the reactants' complex and the deepest one where the potential binds them by over 34 kJ/mol, in one whole spin. That functional also gave the harmonic vibrations (by finite differences), the dipoles, the Mayer bond orders and the Hirshfeld charges, whose free atoms are spherical, spin-restricted Hartree–Fock ones.", "energies": "Single points on those structures in def2-TZVPD, with no counterpoise correction. ωB97M-V is the main method, and each molecule has the spin that is lowest in it. Open shells are unrestricted, and so is a singlet saddle, pair's complex or molecule with a partly filled d shell, where ωB97X-D3(BJ) finds that lower. Those states were tested for stability only in that functional, from which the others start. The d⁰ molecules of Cr, Ru and Os were tested too, unless a doubt says otherwise, but are taken as open shells only where all four functionals prefer that by 8 kJ/mol or more, since exact exchange favours it. Other singlet molecules are restricted and untested. r²SCAN has no exact exchange, and usually puts barriers too low. Spin–orbit coupling is left out, but for the levels of free O, OH and halogen atoms, which are from separate first-order PBE0 runs in our DFT code.", "thermal_terms": "Ideal gases at 1 bar, of rigid rotors with unscaled harmonic vibrations, each in one conformer. The entropy of modes under about 100 cm⁻¹ is damped by Grimme's formula. All the methods share these terms.", "rates": "Transition-state theory from the free reactants over each saddle, with Eckart's tunnelling. That is in series with their meeting, as hard spheres 5 Å across, and with the products' parting, by detailed balance with such a meeting (or for a single product, with its falling apart at kT/h). They're forward rates, in the limit of high pressure, with any complex in a steady state. An error of 10 kJ/mol changes one eightfold at 300 °C. The shared entropies' error can be tenfold too, and isn't in the spread."}, "known_errors": ["Against measurements on small molecules, ωB97M-V missed three of our five marks. Its reaction enthalpies are off by 7 kJ/mol on average (8%) in 27 cases with no transition metal, which passed, and by 20 (24%) in 14 with one, which missed. Its 16 rates of abstraction are off threefold on average, which passed. Its 12 other rates are off twentyfold, and their changes between like cases by 106%, which missed. The worst are its only two of transition metals: Ti(NMe2)4 with NH3 is ten million times too slow, for no known reason, and Fe(CO)4 with H2, which changes spin, 20,000 times too fast. Its 20 activation energies are off by 7 kJ/mol (42%), which missed. In that order CCSD(T), which lacks that Ti case, is off by 6%, 16%, elevenfold, eightfold and 21%. Four more cases have no calculated rate. Nearly all the rates are of silanes and germanes, and none is of Mo, W, Ru, Rh or Ir, nor of an exchange between centres, a silylation, an addition to an oxo or a transfer of O.", "DFT refines only the potential's lowest saddle for a stage, unless that fails. ", "No site's model was checked against a measurement on a surface. So a small difference between two sites may be chance."], "molecules": {"MoCl5": {"spin": "doublet", "reacting_bonds": ["Mo–Cl 2.28 Å, order 1.13"], "charges_e": ["Mo +0.65"], "dipole_D": 1.23, "symmetry_number": 2}, "HOSiH2OSiH2OH": {"spin": "singlet", "reacting_bonds": ["H–O 0.97 Å, order 0.93"], "dipole_D": 2.44, "symmetry_number": 1}, "Mo(OSiH2OSiH2OH)Cl4": {"spin": "doublet", "reacting_bonds": ["Mo–O 1.81 Å, order 1.10"], "charges_e": ["Mo +0.73"], "dipole_D": 4.61, "symmetry_number": 1}, "HCl": {"spin": "singlet", "reacting_bonds": ["H–Cl 1.28 Å, order 0.99"], "dipole_D": 1.26, "symmetry_number": 1}}, "reaction_enthalpy_at_298_K_kJ_mol": {"ωB97M-V": -74.0, "PW6B95-D3(BJ)": -67.4, "PBE0-D3(BJ)": -59.3, "r²SCAN-D4": -61.4, "range": "14.7 kJ/mol, 22% of their mean size", "signs": "agree"}, "of_which_zero_point_kJ_mol": -6.3, "reaction_entropy_at_298_K_J_mol_K": -66.2, "ωB97M-V_reaction_free_energy_at_1_bar_kJ_mol": {"100 °C": -49.7, "200 °C": -43.8, "300 °C": -38.1, "400 °C": -32.6}, "paths": [{"whole_spin": "doublet", "tries": 224, "stages": [{"saddle_between": "the reactants' complex and the products' complex, by descents on the potential, whose saddle is like this one", "imaginary_mode_cm-1": "1017i", "enthalpy_over_the_free_reactants_at_298_K_kJ_mol": {"ωB97M-V": -7.8, "PW6B95-D3(BJ)": -8.5, "PBE0-D3(BJ)": -12.2, "r²SCAN-D4": -16.2, "range": "8.4 kJ/mol, 75% of their mean size", "signs": "agree"}, "of_which_zero_point_kJ_mol": -8.8, "entropy_at_298_K_J_mol_K": -205.0, "parting": ["Mo–Cl 2.60 Å, order 0.60", "H–O 1.29 Å, order 0.31"], "forming": ["Mo–O 1.96 Å, order 0.69", "H–Cl 1.48 Å, order 0.59"], "charge_on_the_first_reactants_atoms_e": 0.05, "spin_on_them": 0.99, "structure_Å": "Mo 0.00 0.00 0.00; Cl -2.18 0.25 -0.18; Cl 0.42 -2.14 -0.42; Cl 0.28 0.47 -2.28; Cl 0.00 2.55 0.51; Cl -0.06 -0.41 2.23; O 1.57 3.55 -2.50; H 0.76 3.05 -2.35; Si 2.91 2.70 -2.88; H 3.96 3.70 -3.18; H 2.69 1.77 -4.01; O 3.45 1.82 -1.60; Si 3.24 0.50 -0.70; H 3.07 -0.73 -1.49; H 4.32 0.41 0.30; O 1.82 0.70 0.21; H 1.30 1.85 0.44"}], "lowest_complexes_found": [{"what": "the reactants' complex", "enthalpy_over_the_free_reactants_at_298_K_kJ_mol": {"ωB97M-V": -70.3, "PW6B95-D3(BJ)": -69.1, "PBE0-D3(BJ)": -67.6, "r²SCAN-D4": -66.5, "range": "3.8 kJ/mol, 6% of their mean size", "signs": "agree"}, "entropy_at_298_K_J_mol_K": -186.9, "parting": ["Mo–Cl 2.29 Å, order 1.07", "H–O 0.98 Å, order 0.86"], "forming": ["Mo–O 2.21 Å, order 0.32", "H–Cl 2.60 Å, order 0.00"], "charge_on_the_first_reactants_atoms_e": -0.14, "spin_on_them": 1.0}]}], "doubts": ["Some of these results are doubtful; see the notes after them."], "notes_on_the_results": {"doubts": ["In the product the new group has bent back and binds the metal again (Mo–O 2.30 Å, order 0.27), which lowers its enthalpy and entropy. A surface may not allow that, unless it's by a neighbouring group of the site itself.", "The proton passes straight from the first OH. "]}, "run_times": ["search over shapes, conformers and spins, with the learned potential OrbMol-v2, 4 runs (2 to 15 atoms): 10 to 89 s each on 4 vCPUs (AMD EPYC, Intel Xeon).", "ωB97X-D3(BJ) relaxations and vibrations, and single points in four functionals, in PySCF, 2 runs (6 to 15 atoms): 1,621 to 6,705 s each on 16 vCPUs (AMD EPYC).", "ωB97X-D3(BJ) relaxations and vibrations, and single points in four functionals, in PySCF (11 atoms): 267 s on 8 vCPUs (AMD EPYC).", "ωB97X-D3(BJ) relaxations and vibrations, and single points in four functionals, in PySCF (2 atoms): 8 s on 4 vCPUs (AMD EPYC).", "search for a reaction's path, with the learned potential OrbMol-v2, 2 runs (17 atoms): 521 to 553 s each on 16 vCPUs (AMD EPYC).", "ωB97X-D3(BJ) saddle search and vibrations, and single points in four functionals, in PySCF (17 atoms): 4,300 s on 16 vCPUs (Intel Xeon).", "ωB97X-D3(BJ) relaxation of a complex, its vibrations, and single points in four functionals, in PySCF (17 atoms): 6,936 s on 16 vCPUs (Intel Xeon)."]}